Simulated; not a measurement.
{"property": "cleavage with guests", "host": "AlN", "host_structure": "wurtzite", "plane": "(1 0 -1 0)", "guest": "Bi on N sites", "coverage": "1.62 per nm², which is 1 in 4 of the plane's own cells", "series": ["The cleavage of wurtzite AlN on (1 0 -1 0), with guests on N sites, 1 in 4 cells", "The cleavage of wurtzite AlN on (1 0 -1 0), with Bi on N sites"], "definition": "The guests lie in an ordered sheet at the cut. The work of separation is the energy to part the crystal at a cut, per unit area, and so is the sum of the two new faces' energies. The rigid one moves the two sides apart with no atom relaxed, and the traction is its slope with the opening. The relaxed work's change for each guest is the guest's energy on the new face less that in the crystal, which is the segregation energy in Rice and Wang's theory of embrittlement. A negative one weakens the crystal. The number of guests is fixed, as in a fast fracture, and every cell is neutral. The relaxed work takes them from their lowest form in the crystal to their lowest on a face, and the rigid one parts the crystal as it has relaxed around them. The rigid values are those of one cut. The cut one layer further along, or one that leaves the guests on the other half, can be weaker. Other defects of the same atoms in the crystal, such as an interstitial guest beside a vacancy, weren't searched, and may be lower. The z axis is the plane's normal, so a slab's upper face is (1 0 -1 0).", "method": "r²SCAN in VASP 6.6.1 (a patched build), on 64 sites that are 10.8 Å thick, in a cell of 7.96 × 7.96 Å at 77°, with about 12.5 Å of vacuum once they're apart. The learned potential PET-MAD ranked the plane's cuts, of which r²SCAN's lowest was taken, and searched the clean faces for a reconstruction in this cell. It then relaxed the guest from the faces' outermost N sites, and from each sort of N site in the crystal, in 87 relaxations. r²SCAN relaxed the lowest forms, and every value and structure here is DFT's. In the crystal the plane's lattice and the cell's lean were held, and its height relaxed on the coarser mesh, so the traction at no opening isn't quite zero. The guest was given no moment of its own in its relaxations. Proposed forms in which a layer peels off were left out, since in a metastable crystal they begin another phase. So were clean faces on which the search's heat or hard shakes had put an atom on another element's site, or sunk one metal below another, which takes diffusion. The slab's middle, with 16 of its atoms, was held as in the crystal. The rest was relaxed on 8 k-points, and the energy is on 25 k-points, with Gaussian smearing of 0.1 eV and, where its faces differ, a dipole correction. A relaxation had that only if the slab has a gap and its two vacuum levels differ by over 1 eV. The closed cell has the same points in the plane, and its cut was opened by lengthening its third vector, with fewer points along that as it opens. All values are from plane waves to 600 eV and the PAW datasets Al, N_GW_new and Bi_d_GW. Stresses were corrected for the basis's Pulay stress. Moments, parallel on each face, were tried on the atoms that lose bonds, in the rigid cut and in any low slab with a gap under 0.6 eV. A magnetic state is given if it's over 4 meV lower, so where moments are just setting in, a traction can be too high by a few per cent of the peak. PBEsol and r²SCAN+rVV10 repeated the key energies, and the traction at r²SCAN's peak, as single points on its structures, strained to their own lattices, but for r²SCAN+rVV10, which is on r²SCAN's. HSE06 repeated the relaxed work on the unstrained structures and 4 k-points, with r²SCAN's change to the finer mesh added. The other functionals had the starting moments of r²SCAN's magnetic states, and tried no others. Bader's charges are from critic2. Neighbours are listed out to 2.30 Å, or to 1.22 times the nearest one's distance if that is more, and gaps are those on the k-mesh. There is no spin–orbit coupling, zero-point motion or temperature.", "known_errors": "Values of this sort haven't been checked against measurements. In a few tests, a finer k-mesh, a thicker slab or single points in a second code, our DFT code, moved a guest's change in the relaxed work by about 0.01 eV, or under 1% of its cell's work. A harder search of 9 random cases moved none by over 0.01 eV. Those forms are included, but a face, or a guest on a site, may have a lower one too. The changes in the rigid work and the traction depend far more on the guest's form, and on how it lies to the cut: with N in AlN, two equally low forms give the first as 0.0 and −1.0 eV. ", "doubts": ["Some of these results are doubtful; see the notes after them."], "change_in_the_relaxed_work_eV_per_guest": {"r2SCAN": -7.93, "PBEsol": -7.25, "r2SCAN+rVV10": -7.86, "HSE06": -7.73}, "agreement_on_that_change": "The methods agree on the sign. They span 0.68 eV, or 9% of their mean size.", "change_in_the_relaxed_work_percent": {"r2SCAN": -42.4, "PBEsol": -39.9, "r2SCAN+rVV10": -38.9, "HSE06": -42.9}, "change_in_the_rigid_work_eV_per_guest": {"r2SCAN": -4.15, "PBEsol": -3.82, "r2SCAN+rVV10": -4.12}, "change_in_the_peak_traction_percent": {"r2SCAN": -13.7, "PBEsol": -13.3, "r2SCAN+rVV10": -13.4}, "agreement_on_the_traction's_change": "The methods agree on the sign. They span 0.4 percentage points, or 3% of their mean size.", "relaxed_work_of_separation_J_per_m2": {"with_guests": {"r2SCAN": 2.79, "PBEsol": 2.82, "r2SCAN+rVV10": 3.2, "HSE06": 2.67}, "clean": {"r2SCAN": 4.84, "PBEsol": 4.69, "r2SCAN+rVV10": 5.24, "HSE06": 4.67}}, "peak_traction_GPa": {"with_guests": {"r2SCAN": 38.4, "PBEsol": 36.5, "r2SCAN+rVV10": 39.3}, "clean": {"r2SCAN": 44.5, "PBEsol": 42.1, "r2SCAN+rVV10": 45.3}}, "cut": {"bonds_broken_in_the_cell": "8 Al–N of 1.89 Å", "outermost_atoms": "4 Al + 4 N on both faces", "gap_between_its_atomic_planes_ang": 1.79}, "perfect_crystal_r2SCAN": {"space_group": "P6_3mc (186)", "conventional_cell_to_which_the_indices_refer": {"a_ang": 3.105, "c_ang": 4.975, "gamma": 120.0}, "gap_eV": 4.93, "atoms": [{"element": "Al", "neighbours_ang": "3 N at 1.887, 1 N at 1.899", "bader_charge_e": 2.41}, {"element": "N", "neighbours_ang": "3 Al at 1.887, 1 Al at 1.899", "bader_charge_e": -2.41}]}, "guest_in_the_crystal_r2SCAN": {"distance_from_the_cut's_middle_ang": 0.91, "neighbours_ang": "3 Al at 2.401, 1 Al at 2.447", "bader_charge_e": -2.05, "expansion_along_the_normal_ang": 0.23, "gap_eV": 2.81, "starts_on_the_coarser_mesh": [{"start": "one of the search's", "ended": "as the one given"}, {"start": "a shake of the best", "energy_eV": 0.0}], "structure": {"cell_ang": [[6.21, -4.975, 0.0], [6.21, 4.975, 0.0], [0.0, 0.0, 10.984]], "atoms_ang": ["Al 0.000 -0.174 1.349", "N 0.000 -2.036 1.013", "Al 1.609 -2.517 1.876", "N 1.600 -4.382 1.868", "Al 1.587 0.005 3.746", "N 1.560 -1.896 3.674", "Al 3.112 -2.490 4.577", "N 3.064 -4.382 4.580", "Al 3.158 -0.005 6.336", "N 3.116 -1.897 6.373", "Al 4.648 -2.476 7.336", "N 4.571 -4.397 7.240", "Al 4.667 0.164 9.092", "N 4.595 -1.716 9.082", "Al 6.210 -1.816 10.084", "Al 3.085 -0.005 0.916", "N 3.120 -1.913 0.904", "Al 4.684 -2.472 1.844", "N 4.616 -4.395 1.973", "Al 4.661 -0.010 3.651", "N 4.660 -1.907 3.666", "Al 6.210 -2.496 4.588", "N 6.210 -4.397 4.615", "Al 6.210 -0.022 6.363", "N 6.210 -1.926 6.403", "Al 7.771 -2.476 7.336", "N 7.848 -4.397 7.240", "Al 7.752 0.164 9.092", "N 7.824 -1.716 9.082", "Al 9.239 -2.506 10.073", "N 9.387 -4.383 10.086", "Al 6.210 0.148 1.001", "N 6.210 -1.723 1.003", "Al 7.736 -2.472 1.844", "N 7.804 -4.395 1.973", "Al 7.758 -0.010 3.651", "N 7.759 -1.907 3.666", "Al 9.307 -2.490 4.577", "N 9.356 -4.382 4.580", "Al 9.261 -0.005 6.336", "N 9.303 -1.897 6.373", "Al 10.862 -2.506 7.252", "N 10.891 -4.377 7.259", "Al 10.519 -0.187 8.942", "N 10.797 -2.042 9.086", "Al 12.419 -2.382 10.079", "N 12.419 -4.404 10.092", "Al 9.335 -0.005 0.916", "N 9.299 -1.913 0.904", "Al 10.811 -2.517 1.876", "N 10.819 -4.382 1.868", "Al 10.832 0.005 3.746", "N 10.859 -1.896 3.674", "Al 12.419 -2.487 4.574", "N 12.419 -4.395 4.563", "Al 12.419 0.013 6.429", "N 12.419 -1.888 6.385", "Al 13.977 -2.506 7.252", "N 13.947 -4.377 7.259", "Al 14.320 -0.187 8.942", "N 14.042 -2.042 9.086", "Al 15.600 -2.506 10.073", "N 15.452 -4.383 10.086", "Bi 6.210 -4.263 10.101"]}}, "guest_on_a_face_r2SCAN": {"face": "upper", "height_over_the_host's_outermost_atom_ang": 1.48, "neighbours_ang": "1 Al at 2.610, 2 Al at 2.818", "bader_charge_e": -1.62, "slab_gap_eV": 1.34, "ionisation_energy_of_the_highest_filled_level_which_may_be_a_surface_state_eV": {"upper_face": 4.51, "lower_face": 4.07}, "starts_on_the_coarser_mesh": [{"start": "one of the search's", "ended": "as the one given"}, {"start": "one of the search's", "energy_eV": 0.0}, {"start": "a shake of the best", "energy_eV": 0.0}], "structure": {"cell_ang": [[6.21, -4.975, 0.0], [6.21, 4.975, 0.0], [0.0, 0.0, 21.5]], "atoms_ang": ["Al 0.000 0.865 6.565", "N 0.000 -2.384 6.314", "Al 1.552 -1.792 7.029", "N 1.553 -4.875 7.106", "Al 1.553 -0.028 9.016", "N 1.552 -1.898 8.987", "Al 3.105 -2.476 9.835", "N 3.105 -4.375 9.835", "Al 3.105 0.011 11.628", "N 3.105 -1.887 11.628", "Al 4.668 -2.480 12.498", "N 4.674 -4.375 12.542", "Al 4.687 0.064 14.346", "N 4.673 -1.848 14.310", "Al 6.209 -2.404 15.174", "Al 3.105 0.864 6.566", "N 3.105 -2.383 6.313", "Al 4.657 -1.792 7.029", "N 4.658 -4.875 7.104", "Al 4.659 -0.029 9.019", "N 4.657 -1.899 8.987", "Al 6.209 -2.476 9.835", "N 6.209 -4.375 9.835", "Al 6.209 0.011 11.628", "N 6.209 -1.887 11.628", "Al 7.751 -2.480 12.498", "N 7.745 -4.375 12.542", "Al 7.732 0.064 14.346", "N 7.746 -1.848 14.310", "Al 9.303 -2.584 14.959", "N 9.378 -4.329 15.114", "Al 6.209 0.864 6.569", "N 6.209 -2.382 6.313", "Al 7.762 -1.792 7.029", "N 7.761 -4.875 7.104", "Al 7.760 -0.029 9.019", "N 7.762 -1.899 8.987", "Al 9.314 -2.476 9.835", "N 9.314 -4.375 9.835", "Al 9.314 0.011 11.628", "N 9.314 -1.887 11.628", "Al 10.868 -2.494 12.477", "N 10.870 -4.379 12.481", "Al 10.777 0.017 14.399", "N 10.854 -1.861 14.291", "Al 12.419 -2.534 15.023", "N 12.419 -4.313 15.133", "Al 9.314 0.864 6.566", "N 9.314 -2.383 6.313", "Al 10.867 -1.792 7.029", "N 10.866 -4.875 7.106", "Al 10.866 -0.028 9.016", "N 10.866 -1.898 8.987", "Al 12.419 -2.476 9.835", "N 12.419 -4.375 9.835", "Al 12.419 0.011 11.628", "N 12.419 -1.887 11.628", "Al 13.970 -2.494 12.477", "N 13.968 -4.379 12.481", "Al 14.061 0.017 14.399", "N 13.984 -1.861 14.291", "Al 15.535 -2.584 14.959", "N 15.460 -4.329 15.114", "Bi 6.209 -4.554 16.653"]}}, "clean_slab_r2SCAN": {"slab_gap_eV": 3.51, "ionisation_energy_of_the_highest_filled_level_which_may_be_a_surface_state_eV": 5.92, "largest_move_from_the_crystal's_sites_ang": 0.91}, "rigid_opening_with_guests_r2SCAN": {"columns": ["opening_ang", "energy_J_per_m2", "traction_GPa", "gap_eV"], "rows": ["0 | 0.0 | -0.01 | 2.81", "0.25 | 0.504 | 33.2 | 2.42", "0.45 | 1.238 | 38.4 | 2.08", "0.65 | 1.991 | 36.1 | 1.72", "0.9 | 2.811 | 29.2 | 1.3", "1.4 | 3.904 | 15.3 | 0.72", "2.2 | 4.609 | 4.56 | 0.34", "apart | 4.928 | – | 0.21"]}, "rigid_opening_clean_r2SCAN": {"columns": ["opening_ang", "energy_J_per_m2", "traction_GPa", "gap_eV"], "rows": ["0 | 0.0 | 0.0 | 4.93", "0.25 | 0.578 | 38.1 | 4.64", "0.45 | 1.426 | 44.5 | 4.35", "0.65 | 2.302 | 42.3 | 4.01", "0.9 | 3.273 | 35.0 | 3.47", "1.4 | 4.626 | 19.7 | 2.49", "2.2 | 5.569 | 6.28 | 1.83", "apart | 6.005 | – | 1.73"]}, "notes_on_the_results": {"doubts": ["The clean slab's relaxation reaches its held middle, whose bonds changed by up to 1.4% and whose forces reach 0.5 eV/Å. So a thicker slab may give a lower work."]}, "run_times": ["r²SCAN relaxation of the crystal, in VASP (4 atoms): 196 s on 16 vCPUs (AMD EPYC).", "a search of cuts and their faces on the learned potential PET-MAD (16 atoms): 125 s on 16 vCPUs (AMD EPYC).", "r²SCAN relaxation of a slab, in VASP, 2 runs (16 atoms): 266 to 466 s each on 16 vCPUs (AMD EPYC).", "r²SCAN relaxation of a slab, from a shake, in VASP (16 atoms): 495 s on 16 vCPUs (AMD EPYC).", "a search of faces in a wider cell on the learned potential PET-MAD (64 atoms): 728 s on 16 vCPUs (AMD EPYC).", "r²SCAN relaxation of a slab, in VASP, 3 runs (64 atoms): 514 to 2,873 s each on 32 vCPUs (AMD EPYC).", "r²SCAN relaxation of a slab, from a shake, in VASP, 2 runs (64 atoms): 2,794 to 3,745 s each on 32 vCPUs (AMD EPYC).", "a search of a guest's sites on the learned potential PET-MAD (64 atoms): 655 s on 16 vCPUs (AMD EPYC).", "r²SCAN single point of the closed cell, in VASP, 5 runs (64 atoms): 88 to 500 s each on 32 vCPUs (AMD EPYC, Intel Xeon).", "r²SCAN single point of a slab, in VASP, 6 runs (64 atoms): 296 to 2,474 s each on 32 vCPUs (AMD EPYC).", "r²SCAN single point of a partly opened cut, in VASP, 12 runs (64 atoms): 334 to 809 s each on 32 vCPUs (AMD EPYC, Intel Xeon).", "PBEsol relaxation of the crystal, in VASP (4 atoms): 38 s on 16 vCPUs (AMD EPYC).", "PBEsol single point of the closed cell, in VASP, 2 runs (64 atoms): 258 to 370 s each on 32 vCPUs (AMD EPYC, Intel Xeon).", "PBEsol single point of a slab, in VASP, 4 runs (64 atoms): 474 to 639 s each on 32 vCPUs (AMD EPYC).", "PBEsol single point of a partly opened cut, in VASP, 2 runs (64 atoms): 343 to 485 s each on 32 vCPUs (AMD EPYC, Intel Xeon).", "r²SCAN+rVV10 single point of the closed cell, in VASP, 2 runs (64 atoms): 568 to 637 s each on 32 vCPUs (AMD EPYC).", "r²SCAN+rVV10 single point of a slab, in VASP, 4 runs (64 atoms): 865 to 1,255 s each on 32 vCPUs (AMD EPYC, Intel Xeon).", "r²SCAN+rVV10 single point of a partly opened cut, in VASP, 2 runs (64 atoms): 528 to 657 s each on 32 vCPUs (AMD EPYC, Intel Xeon).", "HSE06 single point of the closed cell, in VASP, 2 runs (64 atoms): 988 to 1,479 s each on 32 vCPUs (AMD EPYC).", "HSE06 single point of a slab, in VASP, 2 runs (64 atoms): 2,573 to 3,076 s each on 32 vCPUs (AMD EPYC, Intel Xeon).", "r²SCAN relaxation of the crystal with its guest, in VASP (64 atoms): 1,548 s on 32 vCPUs (AMD EPYC).", "r²SCAN relaxation of the crystal with its guest, from a shake, in VASP (64 atoms): 2,119 s on 32 vCPUs (AMD EPYC)."]}